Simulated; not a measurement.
{"formula": "LaNi3Sn2", "space_group": "P-62m", "property": "orbital make-up of the electronic states", "method": {"name": "r²SCAN, with Löwdin's projections of the states", "program": "our DFT code", "known_error": "In our tests on 61 crystals, our DFT code and VASP agreed within 0.05 eV on a centre and 1 point on a share nine times in ten, but another choice of orbitals often changes a share by 10 to 60% of itself, and typically moves a centre by 0.1 eV, or by 0.3 for an early metal's d and 0.7 for a metal's p."}, "notes": ["Our DFT code projects the states on free atoms' orbitals, made orthogonal by Löwdin's method, and our own script averages over energy, so counts and shares are approximate.", "A shell's centre is the mean energy of the middle 80% of its filled states, over all its element's atoms, and its marks are the means around their 10% and 90% points. Its count includes its share of the bonds, so a formally empty shell has one too.", "Energies are from the Fermi level, and states are counted down to −12 eV, or −17 for La 5d, Sn 5s and Sn 5p. A shell may have gaps between its marks, so its centre is a mean and needn't be a level. Weight in a distant band can pull a mark far out, and the centre too.", "Densities of states are of both spins, and are converged to about 5%, except beside narrow peaks and in dips. Those at the Fermi level are averaged over about 0.1 eV, so beside a steep edge they take in its tail.", "The rest of the states lies in shells that aren't named, such as most elements' outer s, or in no orbital, as between the atoms. Most metals' empty p shells aren't projected on, so their neighbours' counts and shares take in part of that weight.", "The d shell of La is wide enough to take in part of the neighbours' states, so its weight in the filled states and at the Fermi level can be too high.", "The f shell of La is empty in the free atom, so its count is mixed in from other states, and its weight in the filled states and at the Fermi level depends much on the projection.", "These states are calculated without spin–orbit coupling, which would split Sn 5p."], "structure": {"cell": {"a": 9.397, "c": 4.318}, "sites": [["La", "1a", 0, 0, 0], ["La", "2d", "1/3", "2/3", 0.5], ["Ni", "3g", 0.2836, 0, 0.5], ["Ni", "6j", 0.1588, 0.7812, 0], ["Sn", "3f", 0.4553, 0, 0], ["Sn", "3g", 0.7369, 0, 0.5]], "relaxed_in": "r²SCAN", "starting_structure": "a guess, made by putting other elements into another crystal's structure, and relaxing or resizing it with learned potentials"}, "values": {"filled_shells": {"La 5d": {"electrons_per_atom": 2.3, "centre_eV": -2.65, "lower_mark_eV": -7.2, "upper_mark_eV": -0.4}, "La 4f": {"electrons_per_atom": 0.2, "centre_eV": -1.79, "lower_mark_eV": -4.4, "upper_mark_eV": -0.3}, "Ni 3d": {"electrons_per_atom": 8.9, "centre_eV": -1.77, "lower_mark_eV": -3.0, "upper_mark_eV": -0.8}, "Sn 5s": {"electrons_per_atom": 1.4, "centre_eV": -8.04, "lower_mark_eV": -9.5, "upper_mark_eV": -4.2}, "Sn 5p": {"electrons_per_atom": 3.0, "centre_eV": -3.2, "lower_mark_eV": -5.7, "upper_mark_eV": -0.8}}, "states_at_the_fermi_level_per_eV_per_atom": 0.59, "mean_states_per_eV_per_atom_in_ranges_from_the_fermi_level": {"−1.5 to 0 eV": 1.42, "−0.3 to 0 eV": 0.69, "0 to 0.3 eV": 0.45, "0 to 1.5 eV": 0.48}, "shares_at_the_fermi_level_percent": {"Ni 3d": 50, "Sn 5p": 20, "La 5d": 20, "Sn 5s": 2, "La 4f": 2, "the rest": 7}, "states_at_the_fermi_level_per_eV_per_atom_of_its_element": {"La 5d": 0.7, "La 4f": 0.06, "Ni 3d": 0.59, "Sn 5s": 0.033, "Sn 5p": 0.35}}, "ground_state": {"method": "r²SCAN", "program": "our DFT code", "energy_above_hull_meV_per_atom": 34, "magnetic_order": "none"}, "notes_on_the_results": {"notes": ["Within 1.5 eV of the Fermi level the density of states, per eV and atom and averaged over about 0.1 eV, is highest (2.89) at −1.30 eV. It stays above half of that from −2.48 to −0.93 eV, which reaches beyond those 1.5 eV. Within 1.5 eV of the Fermi level it is lowest (0.32) at +1.15 eV."]}, "run_times": {"this_property": ["Our DFT code, r²SCAN single point with density of states (18 atoms, 200 k-points, 960-point k-mesh for the density of states): 1.9 min on 16 vCPUs (Intel Xeon)."]}}